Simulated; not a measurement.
{"property": "local vibrational modes of a defect", "host": "monoclinic ZrO₂", "formula": "ZrO2", "defect": "Cl on a site of O paired with an interstitial H", "symbol": "Cl_O–H_i", "charge": "-1", "space_group_of_the_host": "P2_1/c", "series": ["Local modes of an interstitial H paired with another defect, in monoclinic ZrO₂", "Local modes of Cl_O–H_i in monoclinic ZrO₂, by charge", "Local modes of Cl_O–H_i(-1) across hosts"], "method": "Every value is calculated by DFT, and not measured, in the plane-wave PAW program VASP 6.6.1, and is in the meta-GGA r²SCAN unless it's under another method's name. The cell has 144 sites, on the lattice of r²SCAN in our DFT code, with one mean-value k-point, a cutoff of 500 eV and the PAW files Cl_GW, H_GW, O_GW_new and Zr_sv_GW. Its charge has a uniform background, and its forces no correction for that. Each run began with a rough one in PBEsol, from neutral atoms, whose mismatch in charge can set off a BRMIX warning there. The form and spin that it starts from were the lowest at this charge in HSE06, in a search of many sites, shapes and spins in our DFT code, on an earlier build, in which this charge is stable for some Fermi levels. That leaves out states whose carrier spreads into the host's bands. Such a search misses a lower form in about 4% of cases. r²SCAN relaxed that start, and moved the light atom (H#1) by ±0.02 Å along three axes. The other force constants began as the perfect supercell's in r²SCAN, with guessed springs for new bonds. Those that a local mode needs were then calculated, by further moves along it, until at least 95% of it lay along calculated moves. That analysis is by our own code. To compare methods, r²SCAN, the screened hybrid HSE06 and the GGAs PBEsol and RPBE were each set to relax the defect in a cell of 72 sites with one k-point, and to move it there along the highest of those modes, up to three (only the highest of a degenerate set), allowing for a small change in their shape. All keep that one lattice. Each method's own would change its values. There is no dispersion term, spin–orbit coupling, temperature or zero-point expansion of the lattice.", "lab_check": "For modes of H, r²SCAN passed a check against 43 measured lines, mostly stretches, in Si, Ge, III–V and II–VI compounds and oxides. Taking the anharmonic fundamental where one is given, it was 3.3% off on average and 12% at worst, and its changes between defects in one host were 15% off, with the right sign in all 61 that were over 3%. Ten of those stretches have only a harmonic value, which was 5% too high on average. With the same anharmonic shifts, HSE06 was about 4% off (mostly too high), PBEsol 6% (mostly too low) and RPBE 3%. Over both H and heavier atoms, 45 isotope shifts were 4.6% off. Most of the measured lines were read in abstracts, reviews and tables, and no mode in a gap of the host's bands was among them.", "known_error": "Most defects' modes in such crystals differ by under 3% between this cell and a smaller one. But among those for which the smaller was given up, as here, they differed by up to 15%, and no cell larger than this one was tried. Harder PAW files at 950 eV changed 115 defects' modes by 0.5% on average and 7% at most. Moving every atom changed three defects' by at most 0.2%. A mode near a band's edge can count as local in one cell and not in another, and one can be missed if it's weakly localised, above all in a gap, or if it lies mostly on a displaced neighbour. Under 1,000 cm⁻¹ HSE06's values, which come from its forces, are now and then rough. ", "definitions": "A local mode here lies outside the perfect crystal's phonon bands (over 1% above their top, or in a gap and 2.5% clear of them), and has at least 30% of its kinetic energy on the light atoms and their neighbours. The defect's other atoms may have modes of their own, which are given apart, and only where they were calculated and lie over 2% above the bands. The point group is that of the atoms within about 3 Å of the defect, to 0.05 Å. Modes that it makes degenerate are given as one, at their mean, since the cell's shape and its k-points can split them, and can lower the point group too. Wavenumbers are harmonic unless they're called anharmonic, and are for each element's commonest isotope. Whether a mode shows in infrared absorption or Raman scattering isn't calculated. A light atom's force constants and own wavenumbers are with every other atom held, along its three principal axes, and aren't lines of a spectrum. Its quartiles are those of the wavenumbers among which its kinetic energy along that axis is shared once all atoms move. Inside the host's bands these are rough, since they rest mostly on the perfect crystal's force constants, and are no sharp lines. A small v is a vacancy.", "notes": ["In its shape's description a list of an atom's neighbours stops at twelve, so more can lie within its range of lengths.", "A smaller cell, of 72 sites, was tried first and given up. A light atom's bond came out 0.6% off the search's."], "structure_in_r²SCAN": {"shape": "One Cl lies between the sites, with 1 H at 2.43 Å, 4 Zr at 2.44 to 2.83 Å and 7 O at 2.56 to 2.92 Å. One H lies between the sites, with 2 Zr at 1.94 to 2.10 Å and 2 O at 2.20 to 2.31 Å. A 3-fold site of O is empty, 1.04 Å from the Cl and 1.49 Å from the H. Those two atoms are 2.43 Å apart.", "point_group": "C1", "atoms_Å": {"H#1": "0.000 0.000 0.000", "Zr#2": "1.027 -0.479 -1.578", "Zr#3": "0.498 1.764 1.026", "O#4": "-0.829 0.527 1.974", "O#5": "2.179 0.756 0.047", "Cl#6": "0.059 1.760 -1.680", "Zr#7": "-2.247 2.452 -1.143"}, "largest_force_left_eV/Å": 0.009}, "electrons_in_r²SCAN": {"net_spin_μB": 1, "moments_in_the_atoms'_spheres_μB": {"Zr#7": 0.26}, "least_gap_within_one_spin_at_the_k_point_eV": 0.37, "energies_of_other_net_spins_above_it_unrelaxed_with_72_sites_and_one_k_point_eV": {"3 μB": 3.73}}, "top_of_the_host's_phonon_bands_in_r²SCAN": "806 cm⁻¹, from the force constants of a perfect cell of 144 sites. Those lack the long-range field of the longest longitudinal optical waves, which may lie higher, or in a gap. Without that field a gap among the optical bands can also close, and a mode in it then isn't listed.", "local_modes": [{"r²SCAN_wavenumber_cm⁻¹": 1543, "degeneracy": 1, "lies": "91% above the host's phonon bands", "shares_of_its_kinetic_energy": {"H#1": 0.98}, "moves_for_a_longest_of_1": {"H#1": "0.50 -0.14 -0.86"}, "changes_of_bonds_with_those_moves": {"H#1–Zr#2": -1.0, "H#1–Zr#3": 0.42, "H#1–O#4": 1.01, "H#1–O#5": -0.41}, "isotopes_in_r²SCAN": [{"change": "D in place of H at H#1", "wavenumber_cm⁻¹": 1102, "shift_cm⁻¹": -440.7, "ratio_of_H's_to_D's": 1.4}], "by_method_with_72_sites_and_one_k_point_cm⁻¹": {"r²SCAN": 1533, "HSE06": 1548, "PBEsol": 1487, "RPBE": 1527}, "methods'_range_as_%_of_their_mean": 3.9}, {"r²SCAN_wavenumber_cm⁻¹": 1141, "degeneracy": 1, "lies": "42% above the host's phonon bands", "shares_of_its_kinetic_energy": {"H#1": 0.96}, "moves_for_a_longest_of_1": {"H#1": "-0.51 -0.85 -0.14"}, "changes_of_bonds_with_those_moves": {"H#1–Zr#3": 0.91, "H#1–O#4": 0.14, "H#1–O#5": 0.79}, "isotopes_in_r²SCAN": [{"change": "D in place of H at H#1", "wavenumber_cm⁻¹": 826, "shift_cm⁻¹": -315.2, "ratio_of_H's_to_D's": 1.382}], "by_method_with_72_sites_and_one_k_point_cm⁻¹": {"r²SCAN": 1162, "HSE06": 1158, "PBEsol": 1123, "RPBE": 1166}, "methods'_range_as_%_of_their_mean": 3.8}, {"r²SCAN_wavenumber_cm⁻¹": 907, "degeneracy": 1, "lies": "12% above the host's phonon bands", "shares_of_its_kinetic_energy": {"H#1": 0.91, "O#5": 0.04}, "moves_for_a_longest_of_1": {"H#1": "-0.70 0.51 -0.50", "O#5": "0.04 0.03 -0.01"}, "changes_of_bonds_with_those_moves": {"H#1–O#5": 0.55}, "isotopes_in_r²SCAN": [{"change": "D in place of H at H#1", "no_value": "It then mixes with other modes, or no longer counts as local."}, {"change": "¹⁸O in place of ¹⁶O at O#5", "wavenumber_cm⁻¹": 905, "shift_cm⁻¹": -2.1}], "by_method_with_72_sites_and_one_k_point_cm⁻¹": {"r²SCAN": 905, "HSE06": 907, "PBEsol": 854, "RPBE": 882}, "methods'_range_as_%_of_their_mean": 6.0}], "light_atoms_in_r²SCAN": [{"atom": "H#1", "neighbours_Å": {"Zr#2": 1.943, "Zr#3": 2.101, "O#4": 2.205, "O#5": 2.307}, "principal_axes": [{"axis": "-0.50 0.14 0.86", "force_constant_eV/Å²": 8.68, "own_wavenumber_cm⁻¹": 1530, "quartiles_cm⁻¹": [1540, 1540, 1540]}, {"axis": "0.49 0.86 0.15", "force_constant_eV/Å²": 4.69, "own_wavenumber_cm⁻¹": 1124, "quartiles_cm⁻¹": [1140, 1140, 1140]}, {"axis": "-0.72 0.49 -0.50", "force_constant_eV/Å²": 2.84, "own_wavenumber_cm⁻¹": 876, "quartiles_cm⁻¹": [910, 910, 910]}], "harmonic_zero_point_energy_saved_by_D_meV": 63}], "bonds_by_method_with_72_sites_and_one_k_point_Å": {"H#1–Zr#2": {"r²SCAN": 1.948, "HSE06": 1.944, "PBEsol": 1.957, "RPBE": 1.947}}, "host_crystal": {"primitive_cell_Å": ["5.1534 0.0000 -0.0098", "0.0000 5.2249 0.0000", "-0.8617 0.0000 5.2606"], "supercell_matrices": {"144 sites": [[-1, -2, -1], [1, -2, 1], [-2, 1, 1]], "72 sites": [[-1, 1, 1], [-1, -1, 1], [1, 0, 2]]}}, "run_times": ["r²SCAN relaxation, force constants and local modes, in VASP, in the small cell (73 atoms): 3,207 s on 16 vCPUs (AMD EPYC).", "r²SCAN relaxation, force constants and local modes, in VASP, in the main cell (145 atoms): 7,716 s on 32 vCPUs (AMD EPYC).", "r²SCAN relaxation and displacements, in VASP, in the small cell (73 atoms): 3,152 s on 16 vCPUs (AMD EPYC).", "HSE06 relaxation and displacements, in VASP, in the small cell (73 atoms): 9,737 s on 32 vCPUs (AMD EPYC).", "PBEsol relaxation and displacements, in VASP, in the small cell (73 atoms): 822 s on 16 vCPUs (AMD EPYC).", "RPBE relaxation and displacements, in VASP, in the small cell (73 atoms): 1,201 s on 16 vCPUs (AMD EPYC).", "r²SCAN single point at another spin, in VASP, in the small cell (73 atoms): 336 s on 16 vCPUs (Intel Xeon)."]}